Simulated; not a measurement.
{"property": "how strain changes a point defect's energies", "host": "rhombohedral LaAlO3", "formula": "LaAlO3", "defect": "N on a site of O paired with a vacancy of O", "symbol": "N_O–v_O", "method": "Plane-wave PAW DFT, in a supercell of 160 sites with one k-point away from Γ, Gaussian smearing of 0.01 eV and no symmetry, at 0 K and without vibrations, dispersion or spin–orbit coupling. Each charge starts from its own lowest site, structure and spin, which a search of many sites, rebonded shapes and random moves had found in r²SCAN and HSE06, without strain and with an older build. HSE06 relaxed the atoms to 0.005 eV/Å without strain, and to 0.01 at each strain of the series. DD-r²SCAN and r²SCAN each moved the atoms again, without strain. Each method has its own lattice and elastic constants, and its cutoff's middle is 510 eV in HSE06, 570 eV in DD-r²SCAN and 570 eV in r²SCAN. DD-r²SCAN is a dielectric-dependent global hybrid on r²SCAN, whose 22.6% of exact exchange is the inverse of r²SCAN's optical permittivity. Each relaxed cell was searched for lower electronic states, with an open shell's net spin held. A strained one starts from the unstrained structure and magnetic order, so another form may come lower under strain. Dipoles come from the stress less the perfect supercell's, averaged over the defect's own symmetry. Charged formation energies have Kumagai and Oba's correction, with r²SCAN's static permittivity and its slope in the strain. Their dipoles take the band edge's own slope, in place of the program's estimated offset.", "known_error": "Against measurements, and as a share of their mean size, HSE06 missed the volumes of 12 dopants in Si, Ge, GaAs and diamond by 20% on average, the pressure shifts of 16 levels in Si, Ge, GaAs and InP by 19%, and the traceless dipoles of 6 defects in Si and diamond by 26%, with every clear sign right. Most of those levels' shifts are largely the band's own. No other host was checked, and so no oxide or nitride.", "definitions": "Strain and stress are positive in tension. The conventional cell's a lies along x and its b in the plane of x and y, and tensors are listed as xx, yy, zz, yz, xz and xy. The elastic dipole is minus the formation energy's slope in the strain, with the atoms' chemical potentials fixed. The relaxation volume is that energy's slope in the pressure, where 1 Å³ is 6.24 meV/GPa. It's the crystal's change of volume at a fixed number of sites. An atom's listed neighbours are only its nearest, and may leave out bonds that are over about a tenth longer. So these volumes and the series leave out the new site that a vacancy's atom may take elsewhere, which its formation volume and enthalpy would include. A charged defect's values depend on where its electrons go, and have the Fermi level tied to the valence band's top unless they name the conduction band. Where a strain splits either edge, dipoles and slopes take its mean, while the series takes the highest valence state and the lowest conduction one. Under biaxial strain the crystal is a film on the named plane with a free face, and under uniaxial stress a bar along the named direction with free sides, both by linear elasticity. Slopes are for the printed orientation under each equivalent plane or direction. The series takes at each sign the one that lowers the energy most, as if the defect could turn. Each charge is oriented and turned by itself, so the difference of two charges' printed slopes needn't be a level's. The values hold only for the printed form and its copies under the host's symmetry. Any form on an unlike site or along an unlike bond wasn't strained, though it can lie close in energy and have slopes of the other sign.", "notes": ["This host's stress is far from linear in a strain of 1%, so its elastic constants, and the volumes and slopes that rest on them, are rough.", "By the search it can also take the charge +2, +3, +5 and +6, at which it wasn't strained.", "All the methods share a supercell and k-point that needn't have the host's symmetry. Where an unpaired electron has nearly equal orbitals to choose from, that can pick one or turn the dipole.", "The series has no value for the charge +1 at a biaxial strain of -2% and a biaxial strain of -1%, since the whole supercell distorted, so the strained host may not be stable around it.", "The series has no value for the charge 0 at a biaxial strain of -2% and a biaxial strain of -1%, since the whole supercell distorted, so the strained host may not be stable around it.", "The series has no value for the charge -1 at a biaxial strain of -2% and a biaxial strain of -1%, since the whole supercell distorted, so the strained host may not be stable around it."], "host_crystal": {"space_group": "R-3c", "a_b_c_Å": {"HSE06": [5.359, 5.359, 13.07], "DD-r²SCAN": [5.341, 5.341, 13.046], "r²SCAN": [5.369, 5.369, 13.111]}, "volume_per_atom_Å3": {"HSE06": 10.83, "DD-r²SCAN": 10.74, "r²SCAN": 10.91}, "bulk_modulus_GPa": {"HSE06": 200, "DD-r²SCAN": 211, "r²SCAN": 200}, "elastic_constants_in_HSE06_GPa": {"C11": 333, "C12": 166, "C13": 95, "C14": 47, "C24": -47, "C33": 425, "C44": 115, "C56": 47, "C66": 83}, "band_gap_eV": {"HSE06": 5.46, "DD-r²SCAN": 6.22, "r²SCAN": 4.39}, "gap_under_pressure_meV_per_GPa": {"HSE06": -9.1, "DD-r²SCAN": -8.3, "r²SCAN": -5.9}, "dipole_to_add_per_unit_charge_for_the_conduction_band_in_HSE06_eV": [-3.9, -3.9, 2.6, 0.0, 0.0, 0.0]}, "states": [{"charge": 1, "net_spin_μB": 0, "structure_in_HSE06": {"point_group_within_0.1_Å": "1", "in_words": "One N has 2 Al at 1.85 to 1.95 Å and 4 La at 2.55 to 2.74 Å, and lies 0.22 Å from a site of O, which in the perfect crystal has 6 neighbours at a mean 2.42 Å. A site of O, which in the perfect crystal has 6 neighbours at a mean 2.42 Å, is empty, with 2 Al at 2.07 Å, 1 La at 2.57 Å, 2 La at 2.75 to 2.79 Å and 1 La at 2.95 Å from its middle.", "nearest_atoms_Å": ["N -1.24 0.09 0.02", "Al -0.11 0.90 -1.21", "Al -2.65 -0.75 1.07", "Al 2.81 -0.79 1.16", "La -0.10 0.80 2.19", "La -0.10 -2.33 -0.02", "La -2.67 2.31 0.00", "La -2.66 -0.76 -2.16", "La 2.72 -0.79 -2.29", "La 2.71 2.42 -0.02"]}, "Bader_charges_and_volumes_in_HSE06": "N -2.12 e and 14.5 Å³; the perfect host's Al +2.59 e and 3.1 Å³; the perfect host's La +2.19 e and 16.3 Å³; the perfect host's O -1.59 e and 11.6 Å³", "elastic_dipole_eV": {"HSE06": [-1.1, 2.7, 3.9, 0.6, -2.5, 2.3], "DD-r²SCAN": [-1.7, 3.2, 4.4, 0.8, -2.6, 2.3], "r²SCAN": [-1.3, 2.9, 3.9, 0.6, -2.4, 2.1]}, "relaxation_volume_Å3": {"HSE06": 1.4, "DD-r²SCAN": 1.5, "r²SCAN": 1.4}, "relaxation_volume_with_the_Fermi_level_at_the_conduction_band_Å3": {"HSE06": 0.0, "DD-r²SCAN": 0.1, "r²SCAN": 0.5}, "slopes_of_the_formation_energy": {"meV_per_%_of_biaxial_strain": {"(0 0 1)": {"HSE06": 2, "DD-r²SCAN": 4, "r²SCAN": 2}}, "meV_per_%_of_strain_under_uniaxial_stress": {"[1 0 0]": {"HSE06": 34, "DD-r²SCAN": 43, "r²SCAN": 37}, "[1 1 0]": {"HSE06": -61, "DD-r²SCAN": -64, "r²SCAN": -60}, "[0 1 0]": {"HSE06": 29, "DD-r²SCAN": 24, "r²SCAN": 25}}}}, {"charge": 0, "net_spin_μB": 1, "structure_in_HSE06": {"point_group_within_0.04_Å": "1", "in_words": "One N has 2 Al at 1.87 to 1.92 Å and 4 La at 2.54 to 2.70 Å, and lies on a site of O, which in the perfect crystal has 6 neighbours at a mean 2.42 Å. A site of O, which in the perfect crystal has 6 neighbours at a mean 2.42 Å, is empty, with 2 Al at 2.00 to 2.02 Å, 1 La at 2.48 Å, 2 La at 2.67 to 2.72 Å and 1 La at 2.89 Å from its middle. The largest moments, in μB, are 0.15 on La, 0.14 on Al, 0.11 on Al and 0.11 on La.", "nearest_atoms_Å": ["N -0.66 0.31 1.06", "Al -0.65 -1.29 0.09", "Al -0.57 1.87 2.19", "Al 2.18 0.35 -2.21", "La -0.59 1.84 -1.01", "La -3.20 0.33 1.11", "La -0.57 -1.18 3.26", "La 2.04 0.33 1.14", "La -0.61 -1.23 -3.27", "La 2.11 -2.80 -1.06"]}, "Bader_charges_and_volumes_in_HSE06": "N -2.15 e and 13.8 Å³", "elastic_dipole_eV": {"HSE06": [-1.3, 3.7, 2.5, 1.9, 1.6, -1.7], "DD-r²SCAN": [-0.8, 3.7, 2.6, 1.8, 1.7, -1.8], "r²SCAN": [-0.9, 3.4, 2.2, 1.7, 1.8, -1.7]}, "relaxation_volume_Å3": {"HSE06": 1.3, "DD-r²SCAN": 1.4, "r²SCAN": 1.2}, "slopes_of_the_formation_energy": {"meV_per_%_of_biaxial_strain": {"(0 0 1)": {"HSE06": -13, "DD-r²SCAN": -17, "r²SCAN": -15}}, "meV_per_%_of_strain_under_uniaxial_stress": {"[1 0 0]": {"HSE06": 48, "DD-r²SCAN": 41, "r²SCAN": 41}, "[1 1 0]": {"HSE06": 4, "DD-r²SCAN": 6, "r²SCAN": 7}, "[0 1 0]": {"HSE06": -61, "DD-r²SCAN": -60, "r²SCAN": -58}}}}, {"charge": -1, "net_spin_μB": 0, "structure_in_HSE06": {"point_group_within_0.1_Å": "1", "in_words": "One N has 2 Al at 1.89 to 1.91 Å and 4 La at 2.49 to 2.70 Å, and lies on a site of O, which in the perfect crystal has 6 neighbours at a mean 2.42 Å. A site of O, which in the perfect crystal has 6 neighbours at a mean 2.42 Å, is empty, with 2 Al at 1.90 to 1.92 Å, 1 La at 2.43 Å, 2 La at 2.61 to 2.66 Å and 1 La at 2.84 Å from its middle.", "nearest_atoms_Å": ["N -0.67 0.31 1.09", "Al -0.58 -1.23 0.01", "Al 2.12 0.32 -2.19", "Al -0.56 1.88 2.17", "La -0.54 1.81 -1.04", "La -3.17 0.33 1.07", "La -0.55 -1.17 3.20", "La 2.03 0.32 1.06", "La -0.56 -1.22 -3.25", "La 2.10 -2.74 -1.09"]}, "Bader_charges_and_volumes_in_HSE06": "N -2.13 e and 13.2 Å³", "elastic_dipole_eV": {"HSE06": [-1.7, 3.4, 3.8, 2.0, 2.2, -2.9], "DD-r²SCAN": [-1.2, 3.4, 4.1, 1.7, 2.1, -2.9], "r²SCAN": [-1.3, 3.0, 3.6, 1.7, 2.3, -2.9]}, "relaxation_volume_Å3": {"HSE06": 1.4, "DD-r²SCAN": 1.5, "r²SCAN": 1.4}, "relaxation_volume_with_the_Fermi_level_at_the_conduction_band_Å3": {"HSE06": 2.9, "DD-r²SCAN": 2.9, "r²SCAN": 2.3}, "slopes_of_the_formation_energy": {"meV_per_%_of_biaxial_strain": {"(0 0 1)": {"HSE06": 0, "DD-r²SCAN": -4, "r²SCAN": -1}}, "meV_per_%_of_strain_under_uniaxial_stress": {"[1 0 0]": {"HSE06": 52, "DD-r²SCAN": 44, "r²SCAN": 44}, "[1 1 0]": {"HSE06": 26, "DD-r²SCAN": 26, "r²SCAN": 29}, "[0 1 0]": {"HSE06": -78, "DD-r²SCAN": -73, "r²SCAN": -74}}}}], "levels": [{"transition": "(+1/0)", "notes": ["These charges' lowest forms are different centres, on unlike sites, along unlike axes or with their parts exchanged. So this level and its shifts hold only if the defect can move from one to the other."], "above_the_valence_band_eV": {"HSE06": 3.74, "DD-r²SCAN": 4.22, "r²SCAN": 2.96}, "growth_of_its_distance_from_the_valence_band_meV_per_GPa": {"HSE06": -1, "DD-r²SCAN": -1, "r²SCAN": -1}, "growth_of_its_distance_from_the_conduction_band_meV_per_GPa": {"HSE06": -8, "DD-r²SCAN": -8, "r²SCAN": -5}}, {"transition": "(0/-1)", "above_the_valence_band_eV": {"HSE06": 4.1, "DD-r²SCAN": 4.67, "r²SCAN": 3.36}, "growth_of_its_distance_from_the_valence_band_meV_per_GPa": {"HSE06": 1, "DD-r²SCAN": 1, "r²SCAN": 1}, "growth_of_its_distance_from_the_conduction_band_meV_per_GPa": {"HSE06": -10, "DD-r²SCAN": -9, "r²SCAN": -7}}], "agreement_of_the_methods": "Each of the defect's volumes and slopes has 3 methods. Of the 15 that aren't close to zero, they agree on every sign, and their range is a median 15% of the largest size.", "series_in_HSE06": {"hydrostatic_pressure": {"volume_change_%": [-1.5, 0.0, 1.5], "pressure_GPa": [3.1, 0.0, -2.89], "band_gap_eV": [5.426, 5.456, 5.486], "charge_+1": {"change_in_formation_energy_meV": [24, 0, -29], "the_same_at_the_conduction_band_meV": [-6, 0, 0], "mean_distance_from_N_to_its_2_nearest_Al_Å": [1.893, 1.902, 1.911], "mean_distance_from_an_empty_site_of_O_to_its_neighbours_Å": [2.517, 2.532, 2.548]}, "charge_0": {"change_in_formation_energy_meV": [22, 0, -26], "mean_distance_from_N_to_its_2_nearest_Al_Å": [1.887, 1.896, 1.905], "mean_distance_from_an_empty_site_of_O_to_its_neighbours_Å": [2.448, 2.464, 2.479]}, "charge_-1": {"change_in_formation_energy_meV": [24, 0, -29], "mean_distance_from_N_to_its_2_nearest_Al_Å": [1.886, 1.896, 1.905], "mean_distance_from_an_empty_site_of_O_to_its_neighbours_Å": [2.379, 2.394, 2.408]}, "(+1/0)_between_different_centres_above_the_valence_band_eV": [3.742, 3.745, 3.748], "(0/-1)_above_the_valence_band_eV": [4.105, 4.103, 4.1]}, "biaxial_strain_on_(0 0 1)": {"strain_%": [-2.0, -1.0, 0.0, 1.0, 2.0], "stress_GPa": [-9.81, -4.72, 0.0, 4.4, 8.5], "volume_change_per_unit_strain": 1.55, "band_gap_eV": [5.244, 5.36, 5.456, 5.516, 5.526], "rise_of_the_valence_top_beyond_its_mean_slope_meV": [13, 3, 0, 23, 87], "charge_+1": {"change_in_formation_energy_meV": [null, null, 0, 12, 41], "the_same_at_the_conduction_band_meV": [null, null, 0, 71, 111], "mean_distance_from_N_to_its_2_nearest_Al_Å": [null, null, 1.902, 1.909, 1.916], "mean_distance_from_an_empty_site_of_O_to_its_neighbours_Å": [null, null, 2.532, 2.551, 2.57]}, "charge_0": {"change_in_formation_energy_meV": [null, null, 0, -26, -66], "mean_distance_from_N_to_its_2_nearest_Al_Å": [null, null, 1.896, 1.907, 1.918], "mean_distance_from_an_empty_site_of_O_to_its_neighbours_Å": [null, null, 2.464, 2.481, 2.498]}, "charge_-1": {"change_in_formation_energy_meV": [null, null, 0, -42, -141], "mean_distance_from_N_to_its_2_nearest_Al_Å": [null, null, 1.896, 1.906, 1.916], "mean_distance_from_an_empty_site_of_O_to_its_neighbours_Å": [null, null, 2.394, 2.409, 2.426]}, "(+1/0)_between_different_centres_above_the_valence_band_eV": [null, null, 3.745, 3.708, 3.638], "(0/-1)_above_the_valence_band_eV": [null, null, 4.103, 4.087, 4.028]}, "uniaxial_stress_along_[1 0 0]_unless_another_is_named": {"strain_%": [-1.0, 0.0, 1.0], "stress_GPa": [-2.82, 0.0, 3.0], "volume_change_per_unit_strain": 0.34, "band_gap_eV": [4.99, 5.456, 5.163], "rise_of_the_valence_top_beyond_its_mean_slope_meV": [78, 0, 32], "charge_+1": {"direction": ["[1 0 0]", null, "[1 1 0]"], "change_in_formation_energy_meV": [56, 0, -8], "the_same_at_the_conduction_band_meV": [-410, 0, -301], "mean_distance_from_N_to_its_2_nearest_Al_Å": [1.898, 1.902, 1.91], "mean_distance_from_an_empty_site_of_O_to_its_neighbours_Å": [2.529, 2.532, 2.538]}, "charge_0": {"direction": ["[1 0 0]", null, "[0 1 0]"], "change_in_formation_energy_meV": [-32, 0, -29], "mean_distance_from_N_to_its_2_nearest_Al_Å": [1.903, 1.896, 1.902], "mean_distance_from_an_empty_site_of_O_to_its_neighbours_Å": [2.463, 2.464, 2.471]}, "charge_-1": {"direction": ["[1 0 0]", null, "[0 1 0]"], "change_in_formation_energy_meV": [-115, 0, -74], "mean_distance_from_N_to_its_2_nearest_Al_Å": [1.902, 1.896, 1.903], "mean_distance_from_an_empty_site_of_O_to_its_neighbours_Å": [2.394, 2.394, 2.401]}, "(+1/0)_between_different_centres_above_the_valence_band_eV": [3.656, 3.745, 3.724], "(0/-1)_above_the_valence_band_eV": [4.02, 4.103, 4.058]}}, "run_times": ["HSE06 relaxation and search for lower states of the perfect supercell, in the DFT code (160 atoms): 37 s on one H200.", "HSE06 relaxation and search for lower states, in the DFT code, 3 runs (159 atoms): 31 to 36 s each on one H100.", "HSE06 relaxations and searches for lower states under strain of the perfect supercell, in the DFT code, 5 runs (160 atoms): 50 to 96 s each on one H200.", "HSE06 relaxations and searches for lower states under strain, in the DFT code, 3 runs (159 atoms): 192 to 214 s each on one H100.", "DD-r²SCAN relaxation and search for lower states of the perfect supercell, in the DFT code (160 atoms): 49 s on one H200.", "DD-r²SCAN relaxation and search for lower states, in the DFT code, 3 runs (159 atoms): 38 to 43 s each on one H100.", "r²SCAN relaxation and search for lower states of the perfect supercell, in the DFT code (160 atoms): 339 s on 8 vCPUs (AMD EPYC).", "r²SCAN relaxation and search for lower states, in the DFT code, 3 runs (159 atoms): 206 to 472 s each on 8 vCPUs (AMD EPYC 9755)."]}